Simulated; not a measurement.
{"material": "I4/mmm Ca₄Sb₂O(001) on Pnnm CaBr₂(010)", "family": "junctions of semiconductors and insulators", "design": {"substrate": "CaBr2", "film": "Ca4Sb2O", "fit": 1}, "method": "One abrupt interface between two stoichiometric slabs in vacuum, at 0 K, with the film strained to the substrate. Indices are on the axes of each space group's standard setting. Each crystal was relaxed beforehand in r²SCAN+rVV10 in VASP. The learned potential PET-MAD ranked its faces and endings, and with D3 chose the arrangement, and but for magnetic metals and some other magnets set the film's thinning and inner displacements and each slab's far face, which DFT holds as they are. r²SCAN+rVV10 in our DFT code (PAW, 480 eV, dipole correction) relaxed up to 6 Å on each side of the interface, and the same atoms of each slab alone, for up to three pairs of endings. The values are those of the pair with the highest work of separation less the cost of its two cuts, which is the potential's less what the bare slabs gain in DFT. Band edges are those of the unstrained bulk crystals in HSE06, plus any spin–orbit shift from r²SCAN in VASP, lined up by the atoms' potentials in each slab's middle, and followed to the interface along any field there.", "check_against_measurements": {"summary": "The valence offsets were compared with published measurements on 103 pairs, whatever face was measured, and the conduction offsets on 40, many of them derived from measured gaps. They were 0.91 and 0.93 eV off (root mean square). Half of the valence offsets were within 0.38 eV, but 19 missed by over 1 eV, and the worst by 3.9 eV. Sorted afterwards, those with a face that is said to be made neutral by a partly filled plane, or with a warning of a field, did no better than predicting no change, and those with a gap of over 6 eV were about 1.2 eV off. The work and the dipole are unchecked. About a fifth of the library was added after this comparison: most of its magnets, ordered alloys and semimetals, every crystal of over 24 atoms, and those with Pr, Nd or a noble gas.", "properties": {"valence offset": {"bar": "missed, with a mean error in a change of 0.92 eV, against a bar of 0.35 and 1.76 for predicting no change", "least_change_taken_as_resolved": "0.95 eV"}, "conduction offset": {"bar": "missed, with a mean error in a change of 0.70 eV, against a bar of 0.35 and 1.42 for predicting no change", "least_change_taken_as_resolved": "0.95 eV"}}}, "known_limit": "Our DFT code often warns that a k-mesh, which is shifted off Γ, lacks the crystal's symmetry. For 107 bulk crystals with that warning, the HSE06 gaps were within 0.1 eV of VASP's. Its effect on the slabs is untested.", "warnings": ["Nothing tests how far the two crystals would react in time, or whether this interface could be grown. Other faces, endings or oxygen contents can give very different values."], "substrate": {"formula": "CaBr2", "space_group": "Pnnm", "lattice_lengths_A": [6.596, 6.896, 4.333], "face": "(010)", "cells_in_the_ending": 1, "outer_planes_before_relaxing": "Br, Ca at 1.2 Å, Br at 2.4 Å", "on_the_relaxed_bare_face": "each element's outermost atom lies at a depth of 0.0 Å for Br and 1.3 Å for Ca", "hse06_gap_eV": 5.89, "r2scan_rvv10_gap_without_spin_orbit_coupling_eV": 5.06, "spin_orbit_coupling_included": true, "bare_ionisation_energy_eV": 8.04, "bare_electron_affinity_eV": 2.15}, "film": {"formula": "Ca4Sb2O", "space_group": "I4/mmm", "lattice_lengths_A": [4.679, 4.679, 16.253], "face": "(001)", "cells_in_the_ending": 1, "outer_planes_before_relaxing": "Ca, Sb at 0.4 Å, Ca₂O at 2.7 Å", "on_the_relaxed_bare_face": "each element's outermost atom lies at a depth of 0.0 Å for Ca, 0.2 Å for Sb and 2.5 Å for O", "note": "The lattice lengths are the unstrained crystal's, and the bare levels the strained film's.", "hse06_gap_eV": 1.36, "r2scan_rvv10_gap_without_spin_orbit_coupling_eV": 1.24, "spin_orbit_coupling_included": true, "bare_ionisation_energy_eV": 3.96, "bare_electron_affinity_eV": 2.59}, "fit": "4 cells of Ca₄Sb₂O(001) on 3 of CaBr₂(010), with [1-10] along [100], in 85.7 Å² and 138 atoms; the film is strained by −0.3% and −1.8% in the plane and +0.7% along its normal", "values": {"valence_offset_eV": 3.61, "conduction_offset_eV": -0.91, "work_of_separation_J_per_m2": 0.25, "shortest_distance_across_A": 3.12, "interface_dipole_eV": -0.47, "alignment": "straddling (type I), with the lower conduction edge in Ca₄Sb₂O and the higher valence edge in Ca₄Sb₂O"}, "standard_errors": {}, "definitions": {"valence_offset_eV": "The film's valence edge less the substrate's.", "conduction_offset_eV": "The film's conduction edge less the substrate's.", "work_of_separation_J_per_m2": "The energy to part the interface into two relaxed slabs, with the film still strained.", "shortest_distance_across_A": "The shortest distance between an atom of the substrate and one of the film.", "interface_dipole_eV": "How far joining raises the film's levels against the substrate's, from where a common vacuum level puts them."}, "search": ["the learned potential PET-MAD, with D3's dispersion, relaxed 32 placings, and has a work of separation of 0.30 J/m² for this one", "CaBr₂ ends, before relaxing and in one cell of its face, in Br, Ca at 1.2 Å, Br at 2.4 Å", "Ca₄Sb₂O ends, before relaxing and in one cell of its face, in Ca, Sb at 0.4 Å, Ca₂O at 2.7 Å"], "other_endings": [], "bonding": "shortest distance across 3.12 Å (Ca–Br, the film's atom first); contacts within 1.17 times their covalent radii and 0.7 Å of both atoms' shortest: Ca–Br 3.5 per nm² at 3.12–3.15 Å, Sb–Ca 1.2 per nm² at 3.55 Å", "structure": {"cell_A": [[0.0, 6.596, 0.0], [-12.999, 0.0, 0.0], [0.0, 0.0, 57.6]], "symbols": "Br Ca Br Br Ca Br Br Ca Br Br Ca Br Br Ca Br Br Ca Br Br Ca Br Br Ca Br Br Ca Br Br Ca Br Br Ca Br Br Ca Br Br Ca Br Br Ca Br Br Ca Br Br Ca Br Br Ca Br Br Ca Br Ca Sb Ca Ca O Sb Ca Ca Sb Ca Ca O Sb Ca Ca Sb Ca Ca O Sb Ca Ca Sb Ca Ca O Sb Ca Ca Sb Ca Ca O Sb Ca Ca Sb Ca Ca O Sb Ca Ca Sb Ca Ca O Sb Ca Ca Sb Ca Ca O Sb Ca Ca Sb Ca Ca O Sb Ca Ca Sb Ca Ca O Sb Ca Ca Sb Ca Ca O Sb Ca Ca Sb Ca Ca O Sb Ca", "substrate_atoms": 54, "positions_from_the_learned_potential_A": [[-8.66, 4.56, 6.89], [-6.49, 3.35, 8.2], [-8.66, 1.6, 9.16], [-6.5, 4.98, 10.53], [-8.66, 6.59, 11.55], [-6.5, 1.49, 12.75], [-8.67, 4.78, 13.8], [-6.5, 3.3, 14.99], [-8.67, 1.81, 16.19], [-6.5, 5.11, 17.24], [-8.67, 0.0, 18.44], [-6.5, 1.49, 19.64], [-8.67, 4.78, 20.69], [-6.43, 3.26, 21.87], [-8.66, 1.68, 22.74], [-6.46, 4.78, 24.4], [-8.71, 6.56, 24.89], [-6.78, 1.22, 26.44], [-4.33, 4.56, 6.89], [-2.16, 3.35, 8.2], [-4.33, 1.6, 9.16], [-2.16, 4.98, 10.53], [-4.33, 6.59, 11.55], [-2.17, 1.49, 12.75], [-4.33, 4.78, 13.8], [-2.17, 3.3, 14.99], [-4.33, 1.81, 16.19], [-2.17, 5.11, 17.24], [-4.33, 0.0, 18.44], [-2.17, 1.49, 19.64], [-4.33, 4.78, 20.69], [-2.23, 3.26, 21.87], [-4.33, 1.66, 23.19], [-2.21, 4.8, 24.38], [-4.35, 6.52, 25.62], [-1.91, 1.17, 26.47], [-12.99, 4.56, 6.89], [-10.83, 3.35, 8.2], [-13.0, 1.6, 9.16], [-10.83, 4.98, 10.53], [-13.0, 6.59, 11.55], [-10.83, 1.49, 12.75], [0.0, 4.78, 13.8], [-10.83, 3.3, 14.99], [0.0, 1.81, 16.19], [-10.83, 5.11, 17.24], [0.0, 0.0, 18.44], [-10.83, 1.49, 19.64], [0.0, 4.78, 20.69], [-10.84, 3.3, 21.75], [-0.01, 1.68, 22.77], [-10.83, 4.77, 24.27], [-12.95, 6.56, 24.92], [-10.81, 1.58, 26.0], [-1.16, 0.01, 50.71], [-1.16, 3.31, 50.47], [-12.54, 4.95, 48.17], [-2.79, 4.95, 48.17], [-1.16, 0.01, 48.22], [-1.17, 3.3, 45.88], [-1.16, 0.01, 45.45], [-1.16, 3.3, 42.7], [-1.16, 0.01, 42.26], [-2.79, 4.95, 39.98], [-12.54, 4.95, 39.98], [-1.16, 3.31, 39.98], [-1.17, 0.01, 37.7], [-1.16, 3.3, 37.26], [-1.16, 0.01, 34.51], [-1.16, 3.3, 34.08], [-2.76, 1.66, 31.79], [-12.51, 1.67, 31.79], [-1.16, 0.02, 31.77], [-1.12, 3.35, 29.52], [-1.15, 0.04, 29.19], [-7.66, 0.01, 50.71], [-7.66, 3.31, 50.47], [-6.04, 4.95, 48.17], [-9.29, 4.95, 48.17], [-7.66, 0.01, 48.22], [-7.66, 3.3, 45.88], [-7.66, 0.01, 45.45], [-7.66, 3.3, 42.7], [-7.66, 0.01, 42.26], [-9.29, 4.95, 39.98], [-6.04, 4.95, 39.98], [-7.66, 3.31, 39.98], [-7.66, 0.01, 37.7], [-7.66, 3.3, 37.26], [-7.66, 0.01, 34.51], [-7.66, 3.3, 34.08], [-9.32, 1.66, 31.79], [-6.06, 1.65, 31.79], [-7.66, 0.01, 31.76], [-7.71, 3.34, 29.52], [-7.66, 0.05, 29.17], [-4.41, 3.3, 50.71], [-4.41, 0.01, 50.47], [-2.79, 1.65, 48.17], [-6.04, 1.65, 48.17], [-4.41, 3.3, 48.22], [-4.41, 0.01, 45.88], [-4.41, 3.3, 45.45], [-4.41, 0.01, 42.7], [-4.41, 3.3, 42.26], [-6.04, 1.66, 39.98], [-2.79, 1.66, 39.98], [-4.41, 0.01, 39.98], [-4.41, 3.3, 37.7], [-4.41, 0.01, 37.26], [-4.41, 3.3, 34.51], [-4.41, 0.01, 34.08], [-6.06, 4.95, 31.78], [-2.76, 4.95, 31.78], [-4.41, 3.29, 31.68], [-4.41, 6.56, 29.4], [-4.42, 3.28, 29.25], [-10.91, 3.3, 50.71], [-10.91, 0.01, 50.47], [-9.29, 1.65, 48.17], [-12.54, 1.65, 48.17], [-10.91, 3.3, 48.22], [-10.91, 0.01, 45.88], [-10.91, 3.3, 45.45], [-10.91, 0.01, 42.7], [-10.91, 3.3, 42.26], [-12.54, 1.66, 39.98], [-9.29, 1.66, 39.98], [-10.91, 0.01, 39.98], [-10.91, 3.3, 37.7], [-10.91, 0.01, 37.26], [-10.91, 3.3, 34.51], [-10.91, 0.01, 34.08], [-12.51, 4.94, 31.8], [-9.31, 4.94, 31.79], [-10.91, 3.29, 32.06], [-10.91, 6.55, 29.5], [-10.9, 3.19, 28.76]], "relaxed_positions_A": [[-8.66, 4.56, 6.89], [-6.49, 3.35, 8.2], [-8.66, 1.6, 9.16], [-6.5, 4.98, 10.53], [-8.66, 6.59, 11.55], [-6.5, 1.49, 12.75], [-8.67, 4.78, 13.8], [-6.5, 3.3, 14.99], [-8.67, 1.81, 16.19], [-6.5, 5.11, 17.24], [-8.67, 0.0, 18.44], [-6.5, 1.49, 19.64], [-8.67, 4.78, 20.69], [-6.44, 3.27, 21.95], [-8.65, 1.64, 22.76], [-6.48, 4.88, 24.37], [-8.74, 6.63, 25.05], [-6.74, 1.35, 26.41], [-4.33, 4.56, 6.89], [-2.16, 3.35, 8.2], [-4.33, 1.6, 9.16], [-2.16, 4.98, 10.53], [-4.33, 6.59, 11.55], [-2.17, 1.49, 12.75], [-4.33, 4.78, 13.8], [-2.17, 3.3, 14.99], [-4.33, 1.81, 16.19], [-2.17, 5.11, 17.24], [-4.33, 0.0, 18.44], [-2.17, 1.49, 19.64], [-4.33, 4.78, 20.69], [-2.23, 3.28, 21.96], [-4.34, 1.67, 23.18], [-2.19, 4.87, 24.4], [-4.35, 6.51, 25.77], [-1.97, 1.34, 26.42], [-12.99, 4.56, 6.89], [-10.83, 3.35, 8.2], [-13.0, 1.6, 9.16], [-10.83, 4.98, 10.53], [-13.0, 6.59, 11.55], [-10.83, 1.49, 12.75], [0.0, 4.78, 13.8], [-10.83, 3.3, 14.99], [0.0, 1.81, 16.19], [-10.83, 5.11, 17.24], [0.0, 0.0, 18.44], [-10.83, 1.49, 19.64], [0.0, 4.78, 20.69], [-10.84, 3.28, 21.83], [-0.02, 1.64, 22.78], [-10.84, 4.95, 24.18], [-12.94, 6.64, 25.09], [-10.83, 1.81, 25.95], [-1.15, 0.01, 50.63], [-1.15, 3.32, 50.39], [-12.53, 4.96, 48.08], [-2.78, 4.96, 48.08], [-1.15, 0.02, 48.14], [-1.15, 3.31, 45.8], [-1.15, 0.02, 45.36], [-1.15, 3.31, 42.61], [-1.15, 0.02, 42.18], [-2.78, 4.96, 39.9], [-12.53, 4.96, 39.9], [-1.15, 3.31, 39.9], [-1.15, 0.02, 37.62], [-1.15, 3.31, 37.18], [-1.15, 0.02, 34.43], [-1.15, 3.31, 33.99], [-2.76, 1.67, 31.71], [-12.5, 1.68, 31.71], [-1.15, 0.03, 31.64], [-1.11, 3.37, 29.45], [-1.16, 0.06, 29.15], [-7.65, 0.01, 50.63], [-7.65, 3.32, 50.39], [-6.03, 4.96, 48.08], [-9.28, 4.96, 48.08], [-7.65, 0.02, 48.14], [-7.65, 3.31, 45.8], [-7.65, 0.02, 45.36], [-7.65, 3.31, 42.61], [-7.65, 0.02, 42.18], [-9.28, 4.96, 39.9], [-6.03, 4.96, 39.9], [-7.65, 3.31, 39.9], [-7.65, 0.02, 37.62], [-7.65, 3.31, 37.18], [-7.65, 0.02, 34.43], [-7.65, 3.31, 33.99], [-9.3, 1.68, 31.71], [-6.05, 1.67, 31.71], [-7.65, 0.03, 31.64], [-7.7, 3.36, 29.46], [-7.64, 0.06, 29.14], [-4.4, 3.31, 50.63], [-4.4, 0.02, 50.39], [-2.78, 1.66, 48.08], [-6.03, 1.66, 48.08], [-4.4, 3.31, 48.14], [-4.4, 0.02, 45.8], [-4.4, 3.31, 45.36], [-4.4, 0.02, 42.61], [-4.4, 3.31, 42.18], [-6.03, 1.67, 39.9], [-2.78, 1.66, 39.9], [-4.4, 0.02, 39.9], [-4.4, 3.31, 37.62], [-4.4, 0.02, 37.18], [-4.4, 3.31, 34.43], [-4.4, 0.02, 33.99], [-6.05, 4.96, 31.7], [-2.76, 4.96, 31.7], [-4.4, 3.3, 31.57], [-4.4, 6.55, 29.32], [-4.4, 3.28, 29.17], [-10.9, 3.31, 50.63], [-10.9, 0.02, 50.39], [-9.28, 1.66, 48.08], [-12.53, 1.66, 48.08], [-10.9, 3.31, 48.14], [-10.9, 0.02, 45.8], [-10.9, 3.31, 45.36], [-10.9, 0.02, 42.61], [-10.9, 3.31, 42.18], [-12.53, 1.67, 39.9], [-9.28, 1.66, 39.9], [-10.9, 0.02, 39.9], [-10.9, 3.31, 37.62], [-10.9, 0.02, 37.18], [-10.9, 3.31, 34.43], [-10.9, 0.02, 33.99], [-12.5, 4.95, 31.72], [-9.3, 4.95, 31.72], [-10.9, 3.3, 31.93], [-10.9, 6.53, 29.36], [-10.9, 3.21, 28.75]], "largest_force_eV_per_A": 0.045}, "run_times": ["structure search with the learned potential PET-MAD and D3 (138 atoms): 160 s on 16 vCPUs (AMD EPYC).", "r²SCAN+rVV10 potentials and edges of a bulk crystal in our DFT code, 2 runs (6 to 7 atoms): 4 to 9 s each on 16 vCPUs (AMD EPYC).", "HSE06 band edges of a bulk crystal in our DFT code, 2 runs (6 to 7 atoms): 7 to 9 s each on 16 vCPUs (AMD EPYC).", "r²SCAN+rVV10 relaxation of a slab in our DFT code, 3 runs (54 to 138 atoms): 69 to 819 s each on 16 vCPUs (AMD EPYC, Intel Xeon).", "r²SCAN+rVV10 single point of a slab in our DFT code, 3 runs (54 to 138 atoms): 38 to 169 s each on 16 vCPUs (AMD EPYC, Intel Xeon)."]}